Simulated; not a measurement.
{"series": "Competing phases: perovskite ATiO₃ with 4 Ca for A and 4 Hf for Ti in 8 formula units, with its cations in a quasi-random order, stress-free", "what_changes": "A", "about": "These values are gathered from the members' own records, and the series may have further members that aren't given here. A pair of members is compared in the methods that have both. The methods disagree on it if two put it in opposite orders, each by more than any stated margin, and it's otherwise too close to tell if one is within that margin. Signs are counted likewise. A percentage is null where the mean size is within the margin. Agreement between methods doesn't show that they're right.", "quantities": [{"quantity": "its energy over the compounds into which it could split, in meV per formula unit", "methods_and_checks": ["DFT in VASP at 0 K, in small ordered cells, from structures that the learned potential PET-MAD proposed. Each functional has its own relaxations, but for HSE06, which is on the r²SCAN+rVV10 structures. For such cells it has no check against measurements. A doped cell is one arrangement in one shape of cell, either of which can decide the sign of a change."], "members": [{"member": "Ba", "note": "As the cell repeats, its added Ca and Hf atoms form an endless network of sites under 4 Å apart. ", "r²SCAN+rVV10": 194.9, "PBEsol": 182.9, "LDA": 207.0, "HSE06": 169.8}, {"member": "Sr", "note": "As the cell repeats, its added Ca and Hf atoms form an endless network of sites under 4 Å apart. ", "r²SCAN+rVV10": 145.0, "PBEsol": 135.1, "LDA": 150.0, "HSE06": 137.4}], "agreement": {"margin": 1.5, "all methods": {"on_each_member's_sign": {"agree": 2, "disagree": 0}, "on_each_pair's_order": {"agree": 1, "disagree": 0}}, "PBEsol against r²SCAN+rVV10": {"on_each_member's_sign": {"agree": 2, "disagree": 0}, "on_each_pair's_order": {"agree": 1, "disagree": 0}, "mean_difference": -11.0, "mean_absolute_difference_as_percent_of_the_mean_size": 6.4, "mean_absolute_difference_in_changes_between_members_as_percent_of_their_mean_size": 4.2}, "LDA against r²SCAN+rVV10": {"on_each_member's_sign": {"agree": 2, "disagree": 0}, "on_each_pair's_order": {"agree": 1, "disagree": 0}, "mean_difference": 8.55, "mean_absolute_difference_as_percent_of_the_mean_size": 5.0, "mean_absolute_difference_in_changes_between_members_as_percent_of_their_mean_size": 14.2}, "HSE06 against r²SCAN+rVV10": {"on_each_member's_sign": {"agree": 2, "disagree": 0}, "on_each_pair's_order": {"agree": 1, "disagree": 0}, "mean_difference": -16.3, "mean_absolute_difference_as_percent_of_the_mean_size": 9.6, "mean_absolute_difference_in_changes_between_members_as_percent_of_their_mean_size": 35.1}}}]}